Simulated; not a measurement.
{"series": "Adsorption of compounds of Al on bare anatase TiO₂(101), beyond DFT", "what_changes": "the ligands", "about": "These values are gathered from the members' own records, and the series may have further members that aren't given here. A pair of members is compared in the methods that have both. The methods disagree on it if two put it in opposite orders, each by more than any stated margin, and it's otherwise too close to tell if one is within that margin. Signs are counted likewise. A percentage is null where the mean size is within the margin. Agreement between methods doesn't show that they're right.", "quantities": [{"quantity": "adsorption energy, in eV", "methods_and_checks": ["Plane-wave PAW DFT, with one adsorbate in a periodic slab's cell. A learned potential proposed the poses, r²SCAN+rVV10 relaxed the best, and the other functionals took its lowest structure, which they relaxed again on metals and left as it was elsewhere, so another form may be lower in them. Each value is for the lowest structure found in which the adsorbate stays whole, counted from the clean slab and the free adsorbate, and is negative for binding. A member that reacted in every start, or in effect in its lowest structure, is missing. Reactions weren't searched for and no barrier was calculated, so a member with no remark on a lower product may be only metastable too. Members can also differ in their cell, as each one's coverage shows, and unlike surfaces in their slab's thickness and in how fully they're ended. The methods beyond DFT are single points on r²SCAN+rVV10's structures. The RPA takes the whole slab and PBEsol's orbitals, and rSE adds renormalised single excitations. A CCSD(T)-corrected value is RPA+rSE's on the slab, or failing that r²SCAN+rVV10's, plus CCSD(T)'s difference from it on a capped cluster."], "members": [{"member": "AlCl3", "note": "0.9 per nm²; Al bonded to the surface's O at 1.77 Å; counted from the monomer, though its vapour can be largely dimers; in r²SCAN+rVV10 its class is unchecked against measurements; in RPA+rSE its class is unchecked against measurements", "RPA+rSE": -2.92, "RPA": -2.42, "r²SCAN+rVV10": -2.72, "rev-vdW-DF2": -2.36, "RPBE-D3": -2.27, "HSE06-D3": -2.86, "ωB97M-V": -2.73}, {"member": "AlMe2Cl", "note": "0.9 per nm²; Cl bonded to the surface's Ti at 2.57 Å; counted from the monomer, though its vapour can be largely dimers; in r²SCAN+rVV10 its class is unchecked against measurements; in RPA+rSE its class is unchecked against measurements", "RPA+rSE": -2.36, "RPA": -1.81, "r²SCAN+rVV10": -2.13, "rev-vdW-DF2": -1.81, "RPBE-D3": -1.8, "HSE06-D3": -2.24, "ωB97M-V": -2.12}, {"member": "AlMe3", "note": "0.9 per nm²; Al bonded to the surface's O at 1.82 Å; counted from the monomer, though its vapour can be largely dimers; in r²SCAN+rVV10 its class is unchecked against measurements; in RPA+rSE its class is unchecked against measurements", "RPA+rSE": -1.79, "RPA": -1.34, "r²SCAN+rVV10": -1.65, "rev-vdW-DF2": -1.37, "RPBE-D3": -1.37, "HSE06-D3": -1.8, "ωB97M-V": -1.59}], "agreement": {"margin": 0.05, "all methods": {"on_each_member's_sign": {"agree": 3, "disagree": 0}, "on_each_pair's_order": {"agree": 3, "disagree": 0}}, "RPA against RPA+rSE": {"on_each_member's_sign": {"agree": 3, "disagree": 0}, "on_each_pair's_order": {"agree": 3, "disagree": 0}, "mean_difference": 0.5, "mean_absolute_difference_as_percent_of_the_mean_size": 21.2, "mean_absolute_difference_in_changes_between_members_as_percent_of_their_mean_size": 8.8}, "r²SCAN+rVV10 against RPA+rSE": {"on_each_member's_sign": {"agree": 3, "disagree": 0}, "on_each_pair's_order": {"agree": 3, "disagree": 0}, "mean_difference": 0.19, "mean_absolute_difference_as_percent_of_the_mean_size": 8.1, "mean_absolute_difference_in_changes_between_members_as_percent_of_their_mean_size": 8.0}, "rev-vdW-DF2 against RPA+rSE": {"on_each_member's_sign": {"agree": 3, "disagree": 0}, "on_each_pair's_order": {"agree": 3, "disagree": 0}, "mean_difference": 0.51, "mean_absolute_difference_as_percent_of_the_mean_size": 21.6, "mean_absolute_difference_in_changes_between_members_as_percent_of_their_mean_size": 12.4}, "RPBE-D3 against RPA+rSE": {"on_each_member's_sign": {"agree": 3, "disagree": 0}, "on_each_pair's_order": {"agree": 3, "disagree": 0}, "mean_difference": 0.543, "mean_absolute_difference_as_percent_of_the_mean_size": 23.1, "mean_absolute_difference_in_changes_between_members_as_percent_of_their_mean_size": 20.4}, "HSE06-D3 against RPA+rSE": {"on_each_member's_sign": {"agree": 3, "disagree": 0}, "on_each_pair's_order": {"agree": 3, "disagree": 0}, "mean_difference": 0.0567, "mean_absolute_difference_as_percent_of_the_mean_size": 2.7, "mean_absolute_difference_in_changes_between_members_as_percent_of_their_mean_size": 11.5}, "ωB97M-V against RPA+rSE": {"on_each_member's_sign": {"agree": 3, "disagree": 0}, "on_each_pair's_order": {"agree": 3, "disagree": 0}, "mean_difference": 0.21, "mean_absolute_difference_as_percent_of_the_mean_size": 8.9, "mean_absolute_difference_in_changes_between_members_as_percent_of_their_mean_size": 4.4}}}]}